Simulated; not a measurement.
{"property": "how strain changes a point defect's energies", "host": "4H-SiC", "formula": "SiC", "defect": "an interstitial Rh", "symbol": "Rh_i", "method": "Plane-wave PAW DFT, in a supercell of 400 sites with one k-point at Γ, Gaussian smearing of 0.01 eV and no symmetry, at 0 K and without vibrations, dispersion or spin–orbit coupling. Each charge starts from its own lowest site, structure and spin, which a search of many sites, rebonded shapes and random moves had found in r²SCAN and HSE06, without strain. HSE06 relaxed the atoms to 0.005 eV/Å without strain, and to 0.01 at each strain of the series. DD-r²SCAN and r²SCAN each moved the atoms again, without strain. Each method has its own lattice and elastic constants, and its cutoff's middle is 390 eV in HSE06, 450 eV in DD-r²SCAN and 450 eV in r²SCAN. DD-r²SCAN is a dielectric-dependent global hybrid on r²SCAN, whose 15.1% of exact exchange is the inverse of r²SCAN's optical permittivity. G₀W₀ gives only the slope of the host's gap, on r²SCAN's orbitals and lattice and among 6×6×2 k-points. Each relaxed cell was searched for lower electronic states, with an open shell's net spin held. A strained one starts from the unstrained structure and magnetic order, so another form may come lower under strain. Dipoles come from the stress less the perfect supercell's, averaged over the defect's own symmetry. Charged formation energies have Kumagai and Oba's correction, with r²SCAN's static permittivity and its slope in the strain. Their dipoles take the band edge's own slope, in place of the program's estimated offset.", "known_error": "Against measurements, and as a share of their mean size, HSE06 missed the volumes of 12 dopants in Si, Ge, GaAs and diamond by 20% on average, the pressure shifts of 16 levels in Si, Ge, GaAs and InP by 19%, and the traceless dipoles of 6 defects in Si and diamond by 26%, with every clear sign right. Most of those levels' shifts are largely the band's own. No other host was checked, and so no oxide or nitride.", "definitions": "Strain and stress are positive in tension. The conventional cell's a lies along x and its b in the plane of x and y, and tensors are listed as xx, yy, zz, yz, xz and xy. The elastic dipole is minus the formation energy's slope in the strain, with the atoms' chemical potentials fixed. The relaxation volume is that energy's slope in the pressure, where 1 Å³ is 6.24 meV/GPa. It's the crystal's change of volume at a fixed number of sites. An atom's listed neighbours are only its nearest, and may leave out bonds that are over about a tenth longer. A charged defect's values depend on where its electrons go, and have the Fermi level tied to the valence band's top unless they name the conduction band. Where a strain splits either edge, dipoles and slopes take its mean, while the series takes the highest valence state and the lowest conduction one. Under biaxial strain the crystal is a film on the named plane with a free face, and under uniaxial stress a bar along the named direction with free sides, both by linear elasticity. Slopes are for the printed orientation under each equivalent plane or direction. The series takes at each sign the one that lowers the energy most, as if the defect could turn. Each charge is oriented and turned by itself, so the difference of two charges' printed slopes needn't be a level's. The values hold only for the printed form and its copies under the host's symmetry. Any form on an unlike site or along an unlike bond (basal instead of along c, or the reverse) wasn't strained, though it can lie close in energy and have slopes of the other sign.", "notes": ["At the charge +1: Another spin lay close in the search, so the spin is uncertain.", "By the search it can also take the charge +2 and +3, at which it wasn't strained."], "host_crystal": {"space_group": "P6_3mc", "a_b_c_Å": {"HSE06": [3.073, 3.073, 10.056], "DD-r²SCAN": [3.069, 3.069, 10.048], "r²SCAN": [3.078, 3.078, 10.077]}, "volume_per_atom_Å3": {"HSE06": 10.28, "DD-r²SCAN": 10.25, "r²SCAN": 10.33}, "bulk_modulus_GPa": {"HSE06": 233, "DD-r²SCAN": 235, "r²SCAN": 227}, "elastic_constants_in_HSE06_GPa": {"C11": 528, "C12": 115, "C13": 58, "C33": 577, "C44": 171, "C66": 207}, "band_gap_eV": {"HSE06": 3.15, "DD-r²SCAN": 3.51, "r²SCAN": 2.61}, "gap_under_pressure_meV_per_GPa": {"HSE06": 2.4, "DD-r²SCAN": 3.0, "r²SCAN": 2.2, "G₀W₀": 4.4}, "dipole_to_add_per_unit_charge_for_the_conduction_band_in_HSE06_eV": [-2.6, -2.6, 6.7, 0.0, 0.0, 0.0]}, "states": [{"charge": 1, "net_spin_μB": 2, "structure_in_HSE06": {"point_group_within_0.04_Å": "3m", "in_words": "One Rh lies between the sites, with 3 Si at 2.17 Å, 6 C at 2.18 to 2.32 Å and 3 Si at 2.57 Å. The largest moments, in μB, are 1.05 on Rh.", "nearest_atoms_Å": ["Rh 0.00 0.00 0.00", "Si 0.00 -1.98 -0.87", "Si 1.72 0.99 -0.87", "Si -1.72 0.99 -0.87", "C 0.00 -1.85 1.16", "C 1.60 0.92 1.16", "C -1.60 0.92 1.16", "C 0.00 1.82 -1.44", "C 1.58 -0.91 -1.44", "C -1.58 -0.91 -1.44", "Si 0.00 1.84 1.79", "Si 1.59 -0.92 1.79", "Si -1.59 -0.92 1.79"]}, "Bader_charges_and_volumes_in_HSE06": "Rh -0.23 e and 12.2 Å³; the perfect host's C -2.87 e and 16.3 Å³; the perfect host's Si +2.87 e and 4.3 Å³", "elastic_dipole_eV": {"HSE06": [24.4, 24.4, 14.5, 0.0, 0.0, 0.0], "DD-r²SCAN": [25.1, 25.1, 15.3, 0.0, 0.0, 0.0], "r²SCAN": [24.7, 24.7, 15.3, 0.0, 0.0, 0.0]}, "relaxation_volume_Å3": {"HSE06": 14.5, "DD-r²SCAN": 14.9, "r²SCAN": 15.2}, "relaxation_volume_with_the_Fermi_level_at_the_conduction_band_Å3": {"HSE06": 14.9, "DD-r²SCAN": 15.3, "r²SCAN": 15.6}, "slopes_of_the_formation_energy": {"meV_per_%_of_biaxial_strain": {"(0 0 1)": {"HSE06": -458, "DD-r²SCAN": -473, "r²SCAN": -467}}, "meV_per_%_of_strain_under_uniaxial_stress": {"[1 0 0], [1 1 0], [0 1 0]": {"HSE06": -181, "DD-r²SCAN": -189, "r²SCAN": -187}}}}, {"charge": 0, "net_spin_μB": 1, "structure_in_HSE06": {"point_group_within_0.04_Å": "1", "in_words": "One Rh lies between the sites, with 4 C at 1.96 to 2.21 Å, 5 Si at 2.14 to 2.38 Å and 1 Si at 2.57 Å. The host's other largest moves are C by 0.45 Å and Si by 0.35 Å. The largest moments, in μB, are 0.30 on C and 0.26 on Rh.", "nearest_atoms_Å": ["Rh 0.00 0.00 0.00", "C -1.85 -0.54 0.34", "C 1.87 -0.69 0.46", "Si 0.36 -1.73 1.21", "C 0.11 2.14 0.44", "C 0.11 0.28 -2.19", "Si -1.54 1.22 1.14", "Si -1.54 -0.68 -1.56", "Si 1.72 1.16 1.13", "Si 1.71 -0.68 -1.51", "Si 0.11 2.08 -1.50"]}, "Bader_charges_and_volumes_in_HSE06": "Rh -0.90 e and 15.0 Å³", "elastic_dipole_eV": {"HSE06": [29.2, 25.4, 22.6, -3.0, 2.6, -2.8], "DD-r²SCAN": [30.1, 26.1, 23.1, -3.1, 2.6, -2.8], "r²SCAN": [29.5, 26.1, 22.9, -3.3, 2.8, -3.0]}, "relaxation_volume_Å3": {"HSE06": 17.7, "DD-r²SCAN": 18.0, "r²SCAN": 18.5}, "slopes_of_the_formation_energy": {"meV_per_%_of_biaxial_strain": {"(0 0 1)": {"HSE06": -501, "DD-r²SCAN": -520, "r²SCAN": -515}}, "meV_per_%_of_strain_under_uniaxial_stress": {"[1 0 0]": {"HSE06": -221, "DD-r²SCAN": -232, "r²SCAN": -226}, "[1 1 0]": {"HSE06": -157, "DD-r²SCAN": -166, "r²SCAN": -164}, "[0 1 0]": {"HSE06": -216, "DD-r²SCAN": -225, "r²SCAN": -227}}}}, {"charge": -1, "net_spin_μB": 0, "structure_in_HSE06": {"point_group_within_0.1_Å": "3m", "in_words": "One Rh lies between the sites, with 4 C at 2.08 to 2.09 Å and 6 Si at 2.27 to 2.28 Å.", "nearest_atoms_Å": ["Rh 0.00 0.00 0.00", "C -1.70 -0.98 0.69", "C 0.00 1.96 0.69", "C 1.70 -0.98 0.69", "C 0.00 0.00 -2.09", "Si -1.61 0.93 1.31", "Si 0.00 -1.86 1.31", "Si 1.61 0.93 1.31", "Si -1.60 -0.93 -1.33", "Si 0.00 1.85 -1.33", "Si 1.60 -0.93 -1.33"]}, "Bader_charges_and_volumes_in_HSE06": "Rh -1.05 e and 14.9 Å³", "elastic_dipole_eV": {"HSE06": [22.7, 22.7, 27.4, 0.0, 0.0, 0.0], "DD-r²SCAN": [23.4, 23.4, 28.0, 0.0, 0.0, 0.0], "r²SCAN": [23.1, 23.1, 27.8, 0.0, 0.0, 0.0]}, "relaxation_volume_Å3": {"HSE06": 16.7, "DD-r²SCAN": 17.0, "r²SCAN": 17.4}, "relaxation_volume_with_the_Fermi_level_at_the_conduction_band_Å3": {"HSE06": 16.3, "DD-r²SCAN": 16.5, "r²SCAN": 17.0}, "slopes_of_the_formation_energy": {"meV_per_%_of_biaxial_strain": {"(0 0 1)": {"HSE06": -399, "DD-r²SCAN": -417, "r²SCAN": -412}}, "meV_per_%_of_strain_under_uniaxial_stress": {"[1 0 0], [1 1 0], [0 1 0]": {"HSE06": -158, "DD-r²SCAN": -166, "r²SCAN": -165}}}}], "levels": [{"transition": "(+1/0)", "above_the_valence_band_eV": {"HSE06": 1.29, "DD-r²SCAN": 1.45, "r²SCAN": 0.78}, "growth_of_its_distance_from_the_valence_band_meV_per_GPa": {"HSE06": 20, "DD-r²SCAN": 20, "r²SCAN": 20}, "growth_of_its_distance_from_the_conduction_band_meV_per_GPa": {"HSE06": -18, "DD-r²SCAN": -17, "r²SCAN": -18}}, {"transition": "(0/-1)", "above_the_valence_band_eV": {"HSE06": 1.65, "DD-r²SCAN": 1.83, "r²SCAN": 1.34}, "growth_of_its_distance_from_the_valence_band_meV_per_GPa": {"HSE06": -6, "DD-r²SCAN": -6, "r²SCAN": -7}, "growth_of_its_distance_from_the_conduction_band_meV_per_GPa": {"HSE06": 9, "DD-r²SCAN": 9, "r²SCAN": 9}}], "agreement_of_the_methods": "Each of the defect's volumes and slopes has 3 methods. Of the 17 that aren't close to zero, they agree on every sign, and their range is a median 4% of the largest size. They agree on the order of the charges' volumes.", "series_in_HSE06": {"hydrostatic_pressure": {"volume_change_%": [-1.5, 0.0, 1.5], "pressure_GPa": [3.6, 0.0, -3.38], "band_gap_eV": [3.154, 3.146, 3.137], "charge_+1": {"change_in_formation_energy_meV": [322, 0, -310], "the_same_at_the_conduction_band_meV": [330, 0, -319], "mean_distance_from_Rh_to_its_3_nearest_Si_Å": [2.161, 2.167, 2.174]}, "charge_0": {"change_in_formation_energy_meV": [393, 0, -378], "mean_distance_from_Rh_to_its_3_nearest_C_Å": [2.054, 2.063, 2.071]}, "charge_-1": {"change_in_formation_energy_meV": [372, 0, -356], "mean_distance_from_Rh_to_its_4_nearest_C_Å": [2.073, 2.082, 2.09]}, "(+1/0)_above_the_valence_band_eV": [1.359, 1.219], "(0/-1)_above_the_valence_band_eV": [1.627, 1.648, 1.671]}, "biaxial_strain_on_(0 0 1)": {"strain_%": [-2.0, -1.0, 0.0, 1.0, 2.0], "stress_GPa": [-13.71, -6.58, 0.0, 6.06, 11.62], "volume_change_per_unit_strain": 1.8, "band_gap_eV": [2.986, 3.073, 3.146, 3.145, 3.042], "rise_of_the_valence_top_beyond_its_mean_slope_meV": [14, 3, 0, 62, 158], "charge_+1": {"change_in_formation_energy_meV": [961, 470, 0, -389, -730], "the_same_at_the_conduction_band_meV": [801, 397, 0, -390, -834], "mean_distance_from_Rh_to_its_3_nearest_Si_Å": [2.143, 2.155, 2.167, 2.18, 2.194]}, "charge_0": {"change_in_formation_energy_meV": [1024, 507, 0, -495, -976], "mean_distance_from_Rh_to_its_3_nearest_C_Å": [2.03, 2.046, 2.063, 2.08, 2.098]}, "charge_-1": {"change_in_formation_energy_meV": [745, 388, 0, -463, -958], "mean_distance_from_Rh_to_its_4_nearest_C_Å": [2.067, 2.072, 2.082, 2.093, 2.105]}, "(0/-1)_above_the_valence_band_eV": [1.37, 1.529, 1.648, 1.681, 1.666]}, "uniaxial_stress_along_[1 0 0]_unless_another_is_named": {"strain_%": [-1.0, 0.0, 1.0], "stress_GPa": [-5.12, 0.0, 4.87], "volume_change_per_unit_strain": 0.71, "band_gap_eV": [3.04, 3.146, 3.068], "rise_of_the_valence_top_beyond_its_mean_slope_meV": [55, 0, 50], "charge_+1": {"change_in_formation_energy_meV": [236, 0, -133], "the_same_at_the_conduction_band_meV": [130, 0, -211], "mean_distance_from_Rh_to_its_3_nearest_Si_Å": [2.163, 2.167, 2.172]}, "charge_0": {"direction": ["[1 1 0]", null, "[1 0 0]"], "change_in_formation_energy_meV": [154, 0, -220], "mean_distance_from_Rh_to_its_3_nearest_C_Å": [2.057, 2.063, 2.07]}, "charge_-1": {"change_in_formation_energy_meV": [98, 0, -211], "mean_distance_from_Rh_to_its_4_nearest_C_Å": [2.078, 2.082, 2.086]}, "(0/-1)_above_the_valence_band_eV": [1.592, 1.648, 1.657]}}, "run_times": ["HSE06 relaxation and search for lower states of the perfect supercell, in the DFT code (400 atoms): 36 s on one H200.", "HSE06 relaxation and search for lower states, in the DFT code, 3 runs (401 atoms): 963 to 2,266 s each on 16 vCPUs (AMD EPYC, Intel Xeon).", "HSE06 relaxations and searches for lower states under strain of the perfect supercell, in the DFT code, 3 runs (400 atoms): 63 to 113 s each on one H200.", "HSE06 relaxations and searches for lower states under strain, in the DFT code, 3 runs (401 atoms): 220 to 322 s each on one H100.", "HSE06 relaxations and searches for lower states under strain of the perfect supercell, in the DFT code (400 atoms): 61 s on one H100.", "DD-r²SCAN relaxation and search for lower states of the perfect supercell, in the DFT code (400 atoms): 45 s on one H100.", "DD-r²SCAN relaxation and search for lower states, in the DFT code, 3 runs (401 atoms): 52 to 68 s each on one H100.", "r²SCAN relaxation and search for lower states of the perfect supercell, in the DFT code (400 atoms): 122 s on 16 vCPUs (AMD EPYC).", "r²SCAN relaxation and search for lower states, in the DFT code, 3 runs (401 atoms): 163 to 225 s each on 16 vCPUs (AMD EPYC, Intel Xeon)."]}